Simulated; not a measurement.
{"series": "The cleavage of fcc Ir, with H between sites, 2 in 1 cell", "what_changes": "the plane", "about": "These values are gathered from the members' own records, and the series may have further members that aren't given here. A pair of members is compared in the methods that have both. The methods disagree on it if two put it in opposite orders, each by more than any stated margin, and it's otherwise too close to tell if one is within that margin. Signs are counted likewise. A percentage is null where the mean size is within the margin. Agreement between methods doesn't show that they're right.", "quantities": [{"quantity": "the change in the relaxed work of separation, in eV for each guest", "methods_and_checks": ["The work of separation is the energy to part the crystal at a cut, per unit area, and so is the sum of the two new faces' energies. The rigid one moves the two sides apart with no atom relaxed, and the traction is its slope with the opening. The relaxed work's change for each guest is the guest's energy on the new face less that in the crystal, which is the segregation energy in Rice and Wang's theory of embrittlement. A negative one weakens the crystal. The number of guests is fixed, as in a fast fracture, and every cell is neutral. r²SCAN relaxed a member in VASP 6.6.1 (a patched build), and any other functional is a single point on its structures, strained to its own lattice but for HSE06 and r²SCAN+rVV10. On the cases calculated so far, the main method passed its check against published measurements, most of them taken from abstracts or at second hand: against hydrogen's measured heats of adsorption on metals, less those of solution, the sign was right in 16 of 16. The size was off by 27% (0.19 eV) at the median of 16, and typically 1.3 times the measured one, and the order was right in 96% of the pairs whose measurements differ by over 30%."], "members": [{"member": "(1 1 1)", "note": "The guests by themselves part the crystal by 2.7 Å, so the work is only what is left of it. A work under about 0.02 J/m², or a traction under about 0.5 GPa, is within its error of zero.", "r2SCAN": -0.99, "PBEsol": -1.04, "RPBE": -0.87, "r2SCAN+rVV10": -1.09}, {"member": "(1 0 0)", "note": "The guests by themselves part the crystal by 2.4 Å, so the work is only what is left of it. A work under about 0.02 J/m², or a traction under about 0.5 GPa, is within its error of zero.", "r2SCAN": -1.45, "PBEsol": -1.51, "RPBE": -1.29, "r2SCAN+rVV10": -1.55}], "agreement": {"margin": 0.03, "all methods": {"on_each_member's_sign": {"agree": 2, "disagree": 0}, "on_each_pair's_order": {"agree": 1, "disagree": 0}}, "PBEsol against r2SCAN": {"on_each_member's_sign": {"agree": 2, "disagree": 0}, "on_each_pair's_order": {"agree": 1, "disagree": 0}, "mean_difference": -0.055, "mean_absolute_difference_as_percent_of_the_mean_size": 4.5, "mean_absolute_difference_in_changes_between_members_as_percent_of_their_mean_size": 2.2}, "RPBE against r2SCAN": {"on_each_member's_sign": {"agree": 2, "disagree": 0}, "on_each_pair's_order": {"agree": 1, "disagree": 0}, "mean_difference": 0.14, "mean_absolute_difference_as_percent_of_the_mean_size": 11.5, "mean_absolute_difference_in_changes_between_members_as_percent_of_their_mean_size": 8.7}, "r2SCAN+rVV10 against r2SCAN": {"on_each_member's_sign": {"agree": 2, "disagree": 0}, "on_each_pair's_order": {"agree": 1, "disagree": 0}, "mean_difference": -0.1, "mean_absolute_difference_as_percent_of_the_mean_size": 8.2, "mean_absolute_difference_in_changes_between_members_as_percent_of_their_mean_size": 0.0}}}, {"quantity": "the change in the peak of the rigid traction, in per cent", "methods_and_checks": ["The work of separation is the energy to part the crystal at a cut, per unit area, and so is the sum of the two new faces' energies. The rigid one moves the two sides apart with no atom relaxed, and the traction is its slope with the opening. The relaxed work's change for each guest is the guest's energy on the new face less that in the crystal, which is the segregation energy in Rice and Wang's theory of embrittlement. A negative one weakens the crystal. The number of guests is fixed, as in a fast fracture, and every cell is neutral. r²SCAN relaxed a member in VASP 6.6.1 (a patched build), and any other functional is a single point on its structures, strained to its own lattice but for HSE06 and r²SCAN+rVV10. On the cases calculated so far, the main method passed its check against published measurements, most of them taken from abstracts or at second hand: against hydrogen's measured heats of adsorption on metals, less those of solution, the sign was right in 16 of 16. The size was off by 27% (0.19 eV) at the median of 16, and typically 1.3 times the measured one, and the order was right in 96% of the pairs whose measurements differ by over 30%."], "members": [{"member": "(1 1 1)", "note": "The guests by themselves part the crystal by 2.7 Å, so the work is only what is left of it. A work under about 0.02 J/m², or a traction under about 0.5 GPa, is within its error of zero.", "r2SCAN": -98.0, "PBEsol": -98.1, "RPBE": -102.5, "r2SCAN+rVV10": -94.8}, {"member": "(1 0 0)", "note": "The guests by themselves part the crystal by 2.4 Å, so the work is only what is left of it. A work under about 0.02 J/m², or a traction under about 0.5 GPa, is within its error of zero.", "r2SCAN": -98.3, "PBEsol": -98.8, "RPBE": -102.4, "r2SCAN+rVV10": -95.2}], "agreement": {"margin": 1.0, "all methods": {"on_each_member's_sign": {"agree": 2, "disagree": 0}, "on_each_pair's_order": {"agree": 0, "disagree": 0, "too_close_to_tell": 1}}, "PBEsol against r2SCAN": {"on_each_member's_sign": {"agree": 2, "disagree": 0}, "on_each_pair's_order": {"agree": 0, "disagree": 0, "too_close_to_tell": 1}, "mean_difference": -0.3, "mean_absolute_difference_as_percent_of_the_mean_size": 0.3, "mean_absolute_difference_in_changes_between_members_as_percent_of_their_mean_size": null}, "RPBE against r2SCAN": {"on_each_member's_sign": {"agree": 2, "disagree": 0}, "on_each_pair's_order": {"agree": 0, "disagree": 0, "too_close_to_tell": 1}, "mean_difference": -4.3, "mean_absolute_difference_as_percent_of_the_mean_size": 4.4, "mean_absolute_difference_in_changes_between_members_as_percent_of_their_mean_size": null}, "r2SCAN+rVV10 against r2SCAN": {"on_each_member's_sign": {"agree": 2, "disagree": 0}, "on_each_pair's_order": {"agree": 0, "disagree": 0, "too_close_to_tell": 1}, "mean_difference": 3.15, "mean_absolute_difference_as_percent_of_the_mean_size": 3.2, "mean_absolute_difference_in_changes_between_members_as_percent_of_their_mean_size": null}}}]}